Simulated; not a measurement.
{"formula": "MgAgZn", "space_group": "Immm", "property": "Bader charges", "method": {"name": "r²SCAN, with Bader's analysis of the density", "program": "our DFT code", "known_error": "In our tests on over 100 crystals, our DFT code's and VASP's mean charges of an element differed by 0.01 e in the median, and by about 0.3 e at most, in perchlorates, where our DFT code's match a calculation with all the electrons."}, "notes": ["A Bader charge is not an oxidation state: in a salt it's usually smaller, and in an alloy it also counts how the atoms share the space.", "Our own script averages the atoms' charges, and gives any maximum of the density on a bond between two like atoms of a non-metal or metalloid to those atoms.", "Electrons between the atoms, as in an electride, count as an atom's unless the density has a maximum there."], "values": {"mean_charges_e": {"Mg": 1.56, "Ag": -1.09, "Zn": -0.47}, "mean_basin_volumes_Å3": {"Mg": 6.4, "Ag": 25.6, "Zn": 19.7}}, "structure": {"cell": {"a": 4.504, "b": 5.822, "c": 7.88}, "sites": [["Mg", "4g", 0, 0.2512, 0], ["Ag", "4i", 0, 0, 0.3253], ["Zn", "4j", 0.5, 0, 0.1601]], "relaxed_in": "r²SCAN", "starting_structure": "a guess, made by putting other elements into another crystal's structure, and relaxing or resizing it with learned potentials"}, "ground_state": {"method": "r²SCAN", "program": "our DFT code", "energy_above_hull_meV_per_atom": 52, "magnetic_order": "none"}, "notes_on_the_results": {"notes": ["The remaining notes are on the crystal's structure and ground state.", "The crystal lies 52 meV per atom above another structure of this formula, one built by analogy with a form of MgCuZn, in space group Imma."]}, "run_times": {"this_property": ["Our DFT code, r²SCAN single point with Bader charges (6 atoms, 1,008 k-points): 30 s on 4 vCPUs (Intel Xeon)."]}}